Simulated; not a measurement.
{"series": "Ordered monolayers: R = octadecyl; bare Cu(110); 3.72 molecules per nm²", "what_changes": "the head", "about": "These values are gathered from the members' own records, and the series may have further members that aren't given here. A pair of members is compared in the methods that have both. The methods disagree on it if two put it in opposite orders, each by more than any stated margin, and it's otherwise too close to tell if one is within that margin. Signs are counted likewise. A percentage is null where the mean size is within the margin. Agreement between methods doesn't show that they're right.", "quantities": [{"quantity": "the energy of the equation, per molecule, in eV", "methods_and_checks": ["Plane-wave PAW DFT in VASP 6.6.1, at 0 K with no vibrations. rev-vdW-DF2 relaxed the structures, and r²SCAN+rVV10, optB88-vdW and BEEF-vdW are single points on those. This slab is thin: in single points with six more planes, two layers bound about 0.05 eV (2 to 5%) more weakly, and their changes of work function were up to 0.1 eV more negative, which is a third of the smaller. These calculations missed our marks against measured monolayers, as their changes of work function are off by 69 to 87%, mostly too negative, and their energies are unchecked. A second, harder search of 55 random layers found a packing over 0.1 eV lower for 3 of them, by up to 0.3 eV (16%). It moved their changes of work function, which depend strongly on the packing, by about 0.14 eV (12%) on average, and by up to 1.6 eV."], "members": [{"member": "R–COOH → RCOO* + ½ H₂", "rev-vdW-DF2": -2.59, "r²SCAN+rVV10": -2.84, "optB88-vdW": -3.27, "BEEF-vdW": -2.23}, {"member": "R–NH₂ → RNH₂*", "rev-vdW-DF2": -2.23, "r²SCAN+rVV10": -2.39, "optB88-vdW": -2.84, "BEEF-vdW": -1.68}, {"member": "R–PO(OH)₂ → RPO₃H* + ½ H₂", "rev-vdW-DF2": -3.3, "r²SCAN+rVV10": -3.71, "optB88-vdW": -4.04, "BEEF-vdW": -2.5}, {"member": "R–SH → RS* + ½ H₂", "rev-vdW-DF2": -2.91, "r²SCAN+rVV10": -3.13, "optB88-vdW": -3.51, "BEEF-vdW": -2.37}], "agreement": {"margin": 0.1, "all methods": {"on_each_member's_sign": {"agree": 4, "disagree": 0}, "on_each_pair's_order": {"agree": 6, "disagree": 0}}, "r²SCAN+rVV10 against rev-vdW-DF2": {"on_each_member's_sign": {"agree": 4, "disagree": 0}, "on_each_pair's_order": {"agree": 6, "disagree": 0}, "mean_difference": -0.26, "mean_absolute_difference_as_percent_of_the_mean_size": 9.4, "mean_absolute_difference_in_changes_between_members_as_percent_of_their_mean_size": 22.1}, "optB88-vdW against rev-vdW-DF2": {"on_each_member's_sign": {"agree": 4, "disagree": 0}, "on_each_pair's_order": {"agree": 6, "disagree": 0}, "mean_difference": -0.657, "mean_absolute_difference_as_percent_of_the_mean_size": 23.8, "mean_absolute_difference_in_changes_between_members_as_percent_of_their_mean_size": 13.9}, "BEEF-vdW against rev-vdW-DF2": {"on_each_member's_sign": {"agree": 4, "disagree": 0}, "on_each_pair's_order": {"agree": 6, "disagree": 0}, "mean_difference": 0.562, "mean_absolute_difference_as_percent_of_the_mean_size": 20.4, "mean_absolute_difference_in_changes_between_members_as_percent_of_their_mean_size": 37.7}}}, {"quantity": "the change of work function, in eV", "methods_and_checks": ["Plane-wave PAW DFT in VASP 6.6.1, at 0 K with no vibrations. rev-vdW-DF2 relaxed the structures, and r²SCAN+rVV10, optB88-vdW and BEEF-vdW are single points on those. This slab is thin: in single points with six more planes, two layers bound about 0.05 eV (2 to 5%) more weakly, and their changes of work function were up to 0.1 eV more negative, which is a third of the smaller. These calculations missed our marks against measured monolayers, as their changes of work function are off by 69 to 87%, mostly too negative, and their energies are unchecked. A second, harder search of 55 random layers found a packing over 0.1 eV lower for 3 of them, by up to 0.3 eV (16%). It moved their changes of work function, which depend strongly on the packing, by about 0.14 eV (12%) on average, and by up to 1.6 eV."], "members": [{"member": "R–COOH → RCOO* + ½ H₂", "rev-vdW-DF2": -0.31, "r²SCAN+rVV10": -0.28, "optB88-vdW": -0.28, "BEEF-vdW": -0.14}, {"member": "R–NH₂ → RNH₂*", "rev-vdW-DF2": -2.23, "r²SCAN+rVV10": -2.27, "optB88-vdW": -2.25, "BEEF-vdW": -2.18}, {"member": "R–PO(OH)₂ → RPO₃H* + ½ H₂", "rev-vdW-DF2": -0.68, "r²SCAN+rVV10": -0.65, "optB88-vdW": -0.66, "BEEF-vdW": -0.53}, {"member": "R–SH → RS* + ½ H₂", "rev-vdW-DF2": -0.68, "r²SCAN+rVV10": -0.63, "optB88-vdW": -0.65, "BEEF-vdW": -0.52}], "agreement": {"margin": 0.3, "all methods": {"on_each_member's_sign": {"agree": 3, "disagree": 0, "too_close_to_tell": 1}, "on_each_pair's_order": {"agree": 5, "disagree": 0, "too_close_to_tell": 1}}, "r²SCAN+rVV10 against rev-vdW-DF2": {"on_each_member's_sign": {"agree": 3, "disagree": 0, "too_close_to_tell": 1}, "on_each_pair's_order": {"agree": 5, "disagree": 0, "too_close_to_tell": 1}, "mean_difference": 0.0175, "mean_absolute_difference_as_percent_of_the_mean_size": 3.8, "mean_absolute_difference_in_changes_between_members_as_percent_of_their_mean_size": 4.7}, "optB88-vdW against rev-vdW-DF2": {"on_each_member's_sign": {"agree": 3, "disagree": 0, "too_close_to_tell": 1}, "on_each_pair's_order": {"agree": 5, "disagree": 0, "too_close_to_tell": 1}, "mean_difference": 0.015, "mean_absolute_difference_as_percent_of_the_mean_size": 2.6, "mean_absolute_difference_in_changes_between_members_as_percent_of_their_mean_size": 2.8}, "BEEF-vdW against rev-vdW-DF2": {"on_each_member's_sign": {"agree": 3, "disagree": 0, "too_close_to_tell": 1}, "on_each_pair's_order": {"agree": 5, "disagree": 0, "too_close_to_tell": 1}, "mean_difference": 0.132, "mean_absolute_difference_as_percent_of_the_mean_size": 13.6, "mean_absolute_difference_in_changes_between_members_as_percent_of_their_mean_size": 6.4}}}]}